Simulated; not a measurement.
{"series": "Local modes of an atom on a site of O in hafnon, HfSiO₄", "what_changes": "the atom, with its charge", "about": "These values are gathered from the members' own records, and the series may have further members that aren't given here. A pair of members is compared in the methods that have both. The methods disagree on it if two put it in opposite orders, each by more than any stated margin, and it's otherwise too close to tell if one is within that margin. Signs are counted likewise. A percentage is null where the mean size is within the margin. Agreement between methods doesn't show that they're right.", "quantities": [{"quantity": "the harmonic wavenumber of the highest local vibrational mode of the defect's light atoms and their neighbours, in cm⁻¹", "methods_and_checks": ["Plane-wave PAW DFT in VASP, by finite displacements, in cells of 64 to 224 sites. Each method relaxes the defect itself, on one fixed lattice. A mode counts as local only outside the host's phonon bands, so a defect with none may still vibrate faster than one whose mode lies in a gap between them. Another method's value is for the mode that is highest in r²SCAN, though it may not be that method's own highest. It's r²SCAN's value times their ratio, which may be from a smaller cell or fewer k-points. A small v is a vacancy. For modes of heavier atoms, r²SCAN passed a check against 45 measured lines in semiconductors, with none in an oxide. It found no mode for one. Its harmonic values of the rest were 2.0% off on average and 9% at worst, and its changes between defects in one host were 8% off, with the right sign in 269 of the 270 that were over 3%. HSE06 was about 2% off, and PBEsol and RPBE 3 to 4% too low."], "members": [{"member": "N_O(-1)", "note": "In r²SCAN it lies 2% above the host's phonon bands, but so near them that the longest longitudinal optical waves, which the cell lacks, may reach it. The light atom with the largest share is N (51%), which is nearest to Si at 1.65 Å and Hf at 2.03 Å.", "r²SCAN": 1138.0, "HSE06": 1140.0, "PBEsol": 1119.0, "RPBE": 1137.0}, {"member": "N_O(0)", "note": "In r²SCAN no such mode was found."}, {"member": "F_O(+1)", "note": "In r²SCAN it lies in the gap between the host's phonon bands, from 681 to 877 cm⁻¹, but so near them that the longest longitudinal optical waves, which the cell lacks, may reach it. The light atom with the largest share is F (40%), which is nearest to Si at 1.68 Å and Hf at 2.27 Å.", "r²SCAN": 702.0, "HSE06": 706.0, "PBEsol": 682.0, "RPBE": 691.0}], "agreement": {"margin": 10.0, "all methods": {"on_each_member's_sign": {"agree": 2, "disagree": 0}, "on_each_pair's_order": {"agree": 1, "disagree": 0}}, "HSE06 against r²SCAN": {"on_each_member's_sign": {"agree": 2, "disagree": 0}, "on_each_pair's_order": {"agree": 1, "disagree": 0}, "mean_difference": 3.0, "mean_absolute_difference_as_percent_of_the_mean_size": 0.3, "mean_absolute_difference_in_changes_between_members_as_percent_of_their_mean_size": 0.5}, "PBEsol against r²SCAN": {"on_each_member's_sign": {"agree": 2, "disagree": 0}, "on_each_pair's_order": {"agree": 1, "disagree": 0}, "mean_difference": -19.5, "mean_absolute_difference_as_percent_of_the_mean_size": 2.1, "mean_absolute_difference_in_changes_between_members_as_percent_of_their_mean_size": 0.2}, "RPBE against r²SCAN": {"on_each_member's_sign": {"agree": 2, "disagree": 0}, "on_each_pair's_order": {"agree": 1, "disagree": 0}, "mean_difference": -6.0, "mean_absolute_difference_as_percent_of_the_mean_size": 0.7, "mean_absolute_difference_in_changes_between_members_as_percent_of_their_mean_size": 2.3}}}]}